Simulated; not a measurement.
{"film": "amorphous Ga–Zn oxide (Ga:Zn = 5:1)", "defect": "one added O", "series": "Added O atoms in amorphous Ga–Zn oxide (Ga:Zn = 5:1), from site to site", "method": "Plane-wave PAW DFT in our DFT code, at the one k-point (¼, ¼, ¼) and at the film's own fixed lattice. r²SCAN found the structures, with the middle of a smooth cutoff at 330 eV in the searches and then at 540 eV. HSE06, DD-PBE0 and HISS are single points at those structures, at 510 eV. DD-PBE0 has 1/ε∞ = 0.309 of exact exchange, by the film's calculated ε∞, and HISS is a double range-separated hybrid. An even number of electrons was relaxed without spin, and then tested for a lower magnetic state in r²SCAN, but in the hybrids only at a peroxide's saddles with a narrow gap. \"HSE06, relaxed\" is no single point, but has each structure converged again in HSE06. At each charge DFT relaxed starting structures about the site. Where a first round of those gave a form of the wanted sort, with an even number of electrons, a learned potential proposed more. The lowest form of that sort was taken, which needn't be the lowest in the cell. Where hops were searched, it then settled, step by step, into any lower minimum that it reaches with its charge kept, either over less than 0.2 eV or, if that minimum is no hop away, by a way no higher than its lowest hop. The film wasn't annealed about it. At −2 the added O is an oxide ion like the rest, and is taken to be the one that is left over when all O are matched to the perfect film's sites by the least movement. At 0 two O are bonded, as a peroxide. The first starts lay within about 3.5 Å of the chosen O, and were followed wherever they relaxed to. The charge −1, which has one hole within 4.2 Å of the added O, was searched from their forms. A single hole counts as trapped if two atoms have at least 0.45 of its spin in r²SCAN, by Hirshfeld's moments. r²SCAN tends to spread a hole, and to distort the film too little about it. It may find none where a hybrid would, and the hybrids' single points may bind one too weakly. That, or a missed form, would make the correlation energy U too low. So a hole was also relaxed in HSE06 directly, with the metals pushed back from one O near the defect, and the spin set there. It began from r²SCAN's lowest minimum, or from the form with no hole, and r²SCAN's starts may include its result. In \"HSE06, relaxed\", levels and comparisons between sites take the lower of the two forms, unless that hole went over 4.2 Å away. Where it's over 0.1 eV the lower, those comparisons leave out the other methods' values that involve this charge, as a film's means always do. They leave out those values in every method where HSE06's hole didn't stay at the defect, and r²SCAN's lies over 0.2 eV above one that spread or went elsewhere. A hop moves the defect by over 1.5 Å, or changes which anions are bonded to each other. It keeps its charge all the way, and in r²SCAN has a barrier back of at least 0.15 eV. Ways on which the charge leaves for a band weren't aimed at, and don't count. An oxide ion often moves by pushing on the next, so any O within 3 Å of it may make that move. But where the spare's own place moves no more than 1.5 Å, it's called a rearrangement, and isn't ranked among the ion's hops. A peroxide's paths were searched without spin, so a lower one on which its two holes part would be missed. A hop's barrier is r²SCAN's highest saddle over the start, with no zero-point energy or correction for images. Where it has several, those within 0.1 eV of that one were tested too, and some lower ones, as where its prefactor is large. So was every saddle at which a peroxide's bond is over 1.6 Å long, or shared with a third O, as the hybrids raise those. Its rate adds the waiting time over any of them that lengthens the wait by a quarter or more in some method. An untested one may still be the slowest. A rate is along that one way, and counts no time in any minimum but the start. A hop's end may fall further. A single hop may be undone, so these aren't the activation energies of diffusion. Climbing-image nudged elastic bands (NEBs) ran towards the likeliest neighbouring minima. A saddle was sought at each hump, and any that converged was relaxed down both sides, until saddles, or NEBs with no hump, joined the two ends, or a few rounds had run. The lowest hops found are given, with each sort of end in turn. Rates are from harmonic transition-state theory with quantum modes and no thermal expansion, times Skodje and Truhlar's tunnelling factor for a parabolic barrier. A prefactor is one saddle's rate divided by exp(−barrier/kT), so it includes the zero-point energy, which the barrier leaves out. Every method's rate has r²SCAN's prefactor, in which any other mode within 15 cm⁻¹ of zero counts as 15. The modes are the whole cell's, at the lower cutoff. Structures and charges are r²SCAN's. A way that was still unjoined after a few rounds of NEBs was dropped, unless those put it under every joined hop, in which case more were run. In, Ga and Zn count as bonded to O, F or N within 2.65, 2.35 and 2.5 Å, and to Cl within 0.35 more. Two anions are bonded within 2.1 Å, or 2.3 with Cl. A metal's count of O leaves out an added O₂. Its bond to O is broken or made if it passes that length by 0.15 Å on both sides.", "film's_making": "The film is modelled by 8 cubic, periodic and stoichiometric cells of 174 atoms, with no surface and no hydrogen of their own. A learned potential cooled each from a melt, at 10 K/ps from 1,900 to 700 K, at no pressure. r²SCAN relaxed the cells to zero pressure, though a cube keeps a shear stress of about 1 GPa, and aged them: it put a vacancy (neutral, and +2) or a proton at each O, or a hydride beside each metal atom, relaxed, undid that and relaxed again, and kept any form that was over 0.04 eV lower with no O–O or metal–metal bond. A wider search can still find lower ones. A sputtered or ALD film isn't made so, and its structure may differ.", "known_errors": "At 14 sites of seven such defects in two compositions, r²SCAN's search was repeated with about twice the starts and paths. Two, of F and Cl in an O's place, found lower starts and hadn't ended. Of the others' 14 lowest barriers, eight stayed within 0.05 eV, and six fell, by 3 to 23%, so a lower hop is often missed. Converged again in cells four times as large, in r²SCAN at the lower cutoff, 13 barriers moved by 0.06 eV (root mean square; 4% of their mean), and one of them by about 20%. Another, which moves 26 atoms, didn't converge there. At the same structures, 94 r²SCAN barriers, none of them O₂'s, differed in VASP by 0.05 eV (root mean square; 4% of their mean), and the oxide ion's by 9%. Against the RPA at the same structures, 131 barriers of F, Cl, N₂ and the oxide ion differed by 8% in r²SCAN, 4% in HSE06, 5% in DD-PBE0 and 14% in HISS (root mean squares, over their mean of 1.3 eV). But 31 of a peroxide were on average 5% under the RPA's in r²SCAN, and 28% over it in HSE06, 33% in DD-PBE0 and 55% in HISS. These defects' prefactors weren't tested, and nor was the harmonic approximation.", "lab_check": "We know of no measured barrier or rate that is surely this defect's, so these values are unchecked.", "cell": {"atoms": "Ga60 Zn12 O102", "side_Å": 12.89, "film's_density_g/cm³": 5.2}, "site": "cell 2, site 161, an O that was chosen at random, apart from its cell's others", "charges": [{"charge": "−2", "start": {"it_is": "an oxide ion", "its_anions": [{"atom": "O", "its_metals_(and_how_many_O_each_has)": "Ga at 1.97 Å (5 O), Ga at 1.98 Å (6 O), Zn at 1.99 Å (5 O), Zn at 2.06 Å (4 O)", "Bader_charge_e": -1.33}]}, "other_charges'_lowest_forms,_with_electrons_at_the_conduction_edge": {"0": {"away_Å": 5.4, "over_this_start,_with_that_move_but_no_barrier_eV": {"r²SCAN": 2.98, "HSE06": 3.51, "DD-PBE0": 4.68, "HISS": 4.51, "HSE06, relaxed": 3.55}}, "−1": {"away_Å": 0.5, "over_this_start,_with_that_move_but_no_barrier_eV": {"r²SCAN": 1.61, "HSE06": 2.04, "DD-PBE0": 2.61, "HISS": 2.51, "HSE06, relaxed": 2.06}}}, "search": "22 relaxations at neighbouring places, 30 NEBs and 32 saddles, some of which may be the same", "hops": [{"hop": "the spare oxide ion moves on", "the_spare's_place_moves,_whichever_O_takes_it,_by_Å": 5.8, "saddles_on_the_way": 3, "film's_change": {"furthest_move": "Zn by 1.85 Å", "move_over_0.5_Å": "2 Zn, 19 O and 8 Ga", "bonds_broken": "11 Ga–O and 5 Zn–O", "bonds_made": "10 Ga–O and 4 Zn–O"}, "saddle": {"its_unstable_mode_moves_most": "O", "moving_O's_metals": "Ga at 2.00 Å (5 O), Zn at 2.01 Å (4 O), Ga at 2.02 Å (5 O)", "atoms_within_3.5_Å_of_the_moving_O_xyz": "O 0.00 0.00 0.00; Ga -1.17 -0.24 -1.61; Zn -0.25 1.79 0.88; Ga 1.81 -0.27 0.87; Ga -2.02 -0.48 1.26; O 1.17 1.10 1.98; O -2.56 0.05 -0.42; Ga 1.73 0.15 -1.99; O 0.11 0.85 -2.54; O 1.74 -2.10 0.53; O -0.68 -2.07 -1.79; O 2.86 0.51 -0.52; Ga 0.90 -2.75 -0.98; O -2.10 -2.37 1.08; O -0.81 3.29 -0.28; O 2.00 -1.64 -2.22; O -1.47 -0.38 3.06; O -1.87 2.06 2.03", "imaginary_wavenumber_cm⁻¹": 151}, "end": {"it_is": "an oxide ion", "its_anions": [{"atom": "O", "its_metals_(and_how_many_O_each_has)": "Ga at 2.01 Å (5 O), Ga at 2.05 Å (5 O), Ga at 2.08 Å (5 O), Zn at 2.09 Å (5 O)", "Bader_charge_e": -1.32}]}, "end_over_the_start_eV": {"r²SCAN": 0.74, "HSE06": 0.86, "DD-PBE0": 0.96, "HISS": 1.04, "HSE06, relaxed": 0.87}, "barrier_eV": {"r²SCAN": 1.08, "HSE06": 1.21, "DD-PBE0": 1.32, "HISS": 1.4, "HSE06, relaxed": 1.22}, "barrier's_range_across_methods": {"eV": 0.32, "percent_of_their_mean": 25}, "zero-point_change_eV": -0.09, "rates": {"100 °C": {"prefactor_THz": 3200.0, "log10_of_the_rate_per_second": {"r²SCAN": 0.9, "HSE06": -0.9, "DD-PBE0": -2.4, "HISS": -3.4, "HSE06, relaxed": -0.9}, "range_in_decades": 4.3}, "250 °C": {"prefactor_THz": 2600.0, "log10_of_the_rate_per_second": {"r²SCAN": 5.0, "HSE06": 3.7, "DD-PBE0": 2.7, "HISS": 1.9, "HSE06, relaxed": 3.7}, "range_in_decades": 3.0}, "400 °C": {"prefactor_THz": 2400.0, "log10_of_the_rate_per_second": {"r²SCAN": 7.3, "HSE06": 6.3, "DD-PBE0": 5.5, "HISS": 4.9, "HSE06, relaxed": 6.3}, "range_in_decades": 2.4}}, "notes": ["Its prefactor is unusually large, as the modes are much softer at the saddle. The harmonic rate may be too high, or another of its saddles may limit it.", "Much of the cell rearranges on the way, so its barrier and prefactor may depend strongly on the cell's size."]}, {"hop": "the spare oxide ion moves on", "the_spare's_place_moves,_whichever_O_takes_it,_by_Å": 2.18, "saddles_on_the_way": 1, "film's_change": {"furthest_move": "O by 2.18 Å", "move_over_0.5_Å": "6 O and 1 Ga", "bonds_broken": "6 Ga–O", "bonds_made": "4 Ga–O"}, "saddle": {"its_unstable_mode_moves_most": "O", "moving_O's_metals": "Zn at 1.97 Å (5 O), Zn at 1.98 Å (4 O), Ga at 2.02 Å (5 O)", "atoms_within_3.5_Å_of_the_moving_O_xyz": "O 0.00 0.00 0.00; Zn 1.54 -0.50 -1.13; Zn 0.59 1.19 1.47; Ga -1.95 0.47 0.25; O -1.24 1.75 1.43; O -2.12 0.01 -1.66; Ga 1.23 -1.84 1.55; Ga -0.77 1.23 -2.28; O 1.71 -2.21 -0.14; O 0.21 -0.33 -2.78; O 1.65 -0.20 2.32; O -2.59 -0.82 1.46; Zn -1.19 -1.62 -2.40; O -0.78 2.88 -1.38; O 3.23 0.61 -0.27; O 1.57 2.86 0.94", "imaginary_wavenumber_cm⁻¹": 123}, "end": {"it_is": "an oxide ion", "its_anions": [{"atom": "O", "its_metals_(and_how_many_O_each_has)": "Ga at 1.88 Å (5 O), Zn at 1.97 Å (4 O), Zn at 2.06 Å (5 O)", "Bader_charge_e": -1.31}]}, "end_over_the_start_eV": {"r²SCAN": 0.76, "HSE06": 0.81, "DD-PBE0": 0.87, "HISS": 0.93, "HSE06, relaxed": 0.81}, "barrier_eV": {"r²SCAN": 1.29, "HSE06": 1.35, "DD-PBE0": 1.42, "HISS": 1.51, "HSE06, relaxed": 1.36}, "barrier's_range_across_methods": {"eV": 0.22, "percent_of_their_mean": 16}, "zero-point_change_eV": -0.04, "rates": {"100 °C": {"prefactor_THz": 33.0, "log10_of_the_rate_per_second": {"r²SCAN": -3.9, "HSE06": -4.8, "DD-PBE0": -5.7, "HISS": -6.9, "HSE06, relaxed": -4.9}, "range_in_decades": 3.0}, "250 °C": {"prefactor_THz": 28.0, "log10_of_the_rate_per_second": {"r²SCAN": 1.0, "HSE06": 0.4, "DD-PBE0": -0.3, "HISS": -1.1, "HSE06, relaxed": 0.3}, "range_in_decades": 2.1}, "400 °C": {"prefactor_THz": 26.0, "log10_of_the_rate_per_second": {"r²SCAN": 3.7, "HSE06": 3.3, "DD-PBE0": 2.8, "HISS": 2.1, "HSE06, relaxed": 3.2}, "range_in_decades": 1.7}}}], "barriers_of_the_other_hops_that_were_found,_in_r²SCAN_at_the_lower_cutoff_eV": [1.36, 1.39, 1.97]}, {"charge": "0", "start": {"it_is": "a peroxide ion", "bonds": ["O–O at 1.471 Å"], "its_anions": [{"atom": "O", "its_metals_(and_how_many_O_each_has)": "Ga at 1.93 Å (4 O), Ga at 1.95 Å (5 O)", "Bader_charge_e": -0.76}, {"atom": "O", "its_metals_(and_how_many_O_each_has)": "Ga at 2.02 Å (5 O), Ga at 2.04 Å (4 O)", "Bader_charge_e": -0.7}]}, "other_charges'_lowest_forms,_with_electrons_at_the_conduction_edge": {"−1": {"away_Å": 5.3, "over_this_start,_with_that_move_but_no_barrier_eV": {"r²SCAN": -1.37, "HSE06": -1.47, "DD-PBE0": -2.07, "HISS": -1.99, "HSE06, relaxed": -1.49}}, "−2": {"away_Å": 5.4, "over_this_start,_with_that_move_but_no_barrier_eV": {"r²SCAN": -2.98, "HSE06": -3.51, "DD-PBE0": -4.68, "HISS": -4.51, "HSE06, relaxed": -3.55}}}, "search": "36 relaxations at neighbouring places, 15 NEBs and 18 saddles, some of which may be the same", "hops": [{"hop": "the O–O bond passes to another pair of O", "saddles_on_the_way": 1, "film's_change": {"furthest_move": "O by 0.93 Å", "move_over_0.5_Å": "1 O", "bonds_made": "1 Ga–O"}, "saddle": {"its_unstable_mode_moves_most": "O", "bonds": ["O–O at 1.853 Å", "O–O at 1.959 Å"], "its_anions": [{"atom": "O", "its_metals_(and_how_many_O_each_has)": "Zn at 1.92 Å (5 O), Ga at 1.98 Å (5 O), Ga at 2.01 Å (5 O)", "Bader_charge_e": -0.98}, {"atom": "O", "its_metals_(and_how_many_O_each_has)": "Ga at 1.87 Å (4 O), Ga at 1.89 Å (5 O), Ga at 2.27 Å (5 O)", "Bader_charge_e": -1.1}, {"atom": "O", "its_metals_(and_how_many_O_each_has)": "Ga at 1.91 Å (5 O), Ga at 2.00 Å (5 O)", "Bader_charge_e": -0.72}], "moving_O's_metals": "Ga at 1.91 Å (5 O), Ga at 2.00 Å (5 O)", "atoms_within_3.5_Å_of_the_moving_O_xyz": "O 0.00 0.00 0.00; O 0.85 1.56 -0.53; Ga 1.68 -0.24 -0.89; O -0.83 -1.76 0.22; Ga -1.76 0.19 0.92; Zn -0.72 2.67 -0.52; O -1.80 2.03 0.94; O -1.38 -0.74 2.49; O -0.98 -1.12 -2.53; O 1.87 -2.12 -0.89; O 3.01 0.47 0.20; O -3.03 -0.32 -0.33; Ga -0.50 -2.30 1.98; Ga -2.39 0.07 -2.02; Ga -0.50 -2.81 -1.32; O 1.57 -0.03 -2.74; Ga 2.39 2.26 0.50; O -1.90 1.81 -2.10", "imaginary_wavenumber_cm⁻¹": 292}, "end": {"it_is": "a peroxide ion", "bonds": ["O–O at 1.502 Å"], "its_anions": [{"atom": "O", "its_metals_(and_how_many_O_each_has)": "Zn at 1.94 Å (5 O), Ga at 2.03 Å (5 O), Ga at 2.29 Å (5 O)", "Bader_charge_e": -0.72}, {"atom": "O", "its_metals_(and_how_many_O_each_has)": "Ga at 1.87 Å (5 O), Ga at 2.08 Å (5 O)", "Bader_charge_e": -0.72}]}, "end_over_the_start_eV": {"r²SCAN": 0.35, "HSE06": 0.39, "DD-PBE0": 0.41, "HISS": 0.44, "HSE06, relaxed": 0.39}, "barrier_eV": {"r²SCAN": 0.73, "HSE06": 1.12, "DD-PBE0": 1.26, "HISS": 1.47, "HSE06, relaxed": 1.12}, "barrier's_range_across_methods": {"eV": 0.75, "percent_of_their_mean": 65}, "zero-point_change_eV": -0.05, "rates": {"100 °C": {"prefactor_THz": 22.0, "log10_of_the_rate_per_second": {"r²SCAN": 3.5, "HSE06": -1.8, "DD-PBE0": -3.6, "HISS": -6.6, "HSE06, relaxed": -1.8}, "range_in_decades": 10.1}, "250 °C": {"prefactor_THz": 18.0, "log10_of_the_rate_per_second": {"r²SCAN": 6.2, "HSE06": 2.5, "DD-PBE0": 1.1, "HISS": -0.9, "HSE06, relaxed": 2.4}, "range_in_decades": 7.2}, "400 °C": {"prefactor_THz": 16.0, "log10_of_the_rate_per_second": {"r²SCAN": 7.8, "HSE06": 4.8, "DD-PBE0": 3.8, "HISS": 2.2, "HSE06, relaxed": 4.8}, "range_in_decades": 5.6}}}], "barriers_of_the_other_hops_that_were_found,_in_r²SCAN_at_the_lower_cutoff_eV": [1.75, 2.21], "notes": ["In r²SCAN, HSE06, DD-PBE0, HISS and relaxed HSE06, another charge's lowest form lies under the top of every hop that was found, so it may sooner change its charge in a film that has free electrons. Doing so in place may take more."]}], "note_on_the_runs": "A run of rough relaxations has up to four, with the time of all and the steps of the longest.", "run_times": ["rough r²SCAN relaxations of a search, in our DFT code, 15 runs (175 atoms): 374 to 1,556 s each on 4 vCPUs (AMD EPYC, AMD EPYC 9755, Intel Xeon).", "rough r²SCAN bands, with their saddles and descents, in our DFT code, 45 runs (175 atoms): 396 to 3,385 s each on 4 vCPUs (AMD EPYC, AMD EPYC 9755, Intel Xeon).", "r²SCAN saddle search and single point, in our DFT code, 3 runs (175 atoms): 234 to 255 s each on 8 vCPUs (AMD EPYC).", "single points in HSE06, DD-PBE0, HISS, with the search for lower states, in our DFT code, 6 runs (175 atoms): 37 to 38 s each on one H100.", "HSE06 saddle search and single point, in our DFT code, 3 runs (175 atoms): 23 to 27 s each on one H100.", "r²SCAN relaxation and single point, in our DFT code, 3 runs (175 atoms): 149 to 232 s each on 8 vCPUs (AMD EPYC).", "HSE06 relaxation and single point, in our DFT code, 2 runs (175 atoms): 20 to 22 s each on one H100.", "the whole cell's rough r²SCAN force constants, by finite differences, in our DFT code, 6 runs (175 atoms): 168 to 186 s each on one H100.", "HSE06 relaxation and single point, in our DFT code, with no result as it stopped with an error: 3 s on one H100.", "HSE06 relaxation and single point, in our DFT code (175 atoms): 466 s on 16 vCPUs (AMD EPYC).", "single points in r²SCAN, HSE06, DD-PBE0, HISS, with the search for lower states, in our DFT code, 2 runs (175 atoms): 40 to 56 s each on one H100."]}